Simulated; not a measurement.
{"formula": "Mg3Ta6O11", "space_group": "P-3m1", "property": "Seebeck coefficient against doping and temperature", "of": {"carriers": "electrons"}, "method": {"name": "Boltzmann equation at a constant relaxation time, on HSE06's bands with spin–orbit coupling, as our own script fitted them to its levels and r²SCAN's", "program": "The DFT code and BoltzTraP2 26.3.1", "known_error": "In our tests on 16 doped crystals with gaps under 1 eV in r²SCAN, it missed 66 measured coefficients by 20 μV/K in the median, and nine in ten by under 70."}, "notes": ["BoltzTraP2 interpolated the bands from 127 k-points that symmetry leaves distinct, and misses further points near the edges by about 1 meV.", "Each mass is that of one parabolic band with as many electrons and the same conductivity or Seebeck coefficient. Those are of the electrons alone, and count the undoped crystal's own among them.", "The values without an axis are for grains of all orientations side by side.", "While one sign of carrier conducts, the coefficient depends on how the relaxation time changes with energy, and not on its length. The second set of values has scattering in proportion to the density of states, which in doped crystals missed measurements by more, nearly always falling short, and sometimes had the wrong sign.", "The highest power factor is sought among the dopings of 10¹⁷ to 10²¹ per cm³ that give the coefficient the carriers' own sign, and leave the Fermi level within 0.5 eV of the gap.", "Doping only moves the Fermi level in the static crystal's bands, which is crude at 10²¹ per cm³. Phonon drag and polarons are left out, and whether the crystal can be so doped or so heated isn't calculated.", "The remaining notes are on the crystal's structure and ground state.", "With spin–orbit coupling a gap in r²SCAN is usually too narrow, so it needn't be nearer the real one than the gap without."], "caution": "Some of these results are doubtful; see the notes after them.", "values": {"net_doping_per_cm3": [1e+18, 1e+19, 1e+20, 1e+21], "seebeck_coefficient_microvolt_per_K": {"300 K": [-641, -443, -248, -71], "600 K": [-707, -508, -310, -116], "900 K": [-662, -538, -341, -142]}, "seebeck_coefficient_with_scattering_by_density_of_states_microvolt_per_K": {"300 K": [-594, -397, -213, -66], "600 K": [-686, -488, -292, -106], "900 K": [-615, -529, -333, -142]}, "seebeck_coefficient_by_axis_microvolt_per_K": {"a": {"300 K": [-636, -438, -244, -75], "600 K": [-710, -512, -315, -126], "900 K": [-644, -549, -352, -157]}, "c": {"300 K": [-649, -450, -254, -67], "600 K": [-701, -502, -304, -100], "900 K": [-692, -522, -323, -115]}}, "conductivity_over_relaxation_time_1e18_per_ohm_m_s": {"300 K": [0.021, 0.21, 2.0, 17], "600 K": [0.018, 0.18, 1.8, 16], "900 K": [0.018, 0.16, 1.6, 14]}, "conductivity_over_relaxation_time_by_axis_1e18_per_ohm_m_s": {"a": {"300 K": [0.019, 0.18, 1.8, 15], "600 K": [0.016, 0.16, 1.6, 14], "900 K": [0.017, 0.15, 1.5, 14]}, "c": {"300 K": [0.025, 0.25, 2.5, 22], "600 K": [0.022, 0.22, 2.1, 19], "900 K": [0.02, 0.18, 1.8, 15]}}, "undoped_seebeck_coefficient_microvolt_per_K": {"600 K": -215, "900 K": -197}, "undoped_seebeck_coefficient_with_scattering_by_density_of_states_microvolt_per_K": {"600 K": 194, "900 K": -19}, "undoped_seebeck_coefficient_by_axis_microvolt_per_K": {"a": {"600 K": -7, "900 K": -54}, "c": {"600 K": -696, "900 K": -556}}, "undoped_conductivity_over_relaxation_time_1e18_per_ohm_m_s": {"600 K": 0.0001, "900 K": 0.0072}, "undoped_conductivity_over_relaxation_time_by_axis_1e18_per_ohm_m_s": {"a": {"600 K": 0.0001, "900 K": 0.0078}, "c": {"600 K": 9e-05, "900 K": 0.0062}}, "undoped_carriers_of_each_sign_per_cm3": {"600 K": 3200000000000000.0, "900 K": 2.8e+17}, "fermi_level_above_the_conduction_band_bottom_eV": {"300 K": [-0.13, -0.07, -0.01, 0.1], "600 K": [-0.31, -0.19, -0.07, 0.09], "900 K": [-0.51, -0.33, -0.15, 0.07]}, "conductivity_mass_in_electron_masses": {"300 K": [1.4, 1.4, 1.4, 1.6], "600 K": [1.6, 1.6, 1.6, 1.8], "900 K": [1.8, 1.8, 1.8, 2.0]}, "seebeck_mass_in_electron_masses": {"300 K": [3.1, 3.1, 3.1, 2.5], "600 K": [2.6, 2.6, 2.6, 2.2], "900 K": [2.2, 2.2, 2.2, 1.9]}, "highest_power_factor_over_relaxation_time_1e10_W_per_m_K2_s": {"300 K": 15, "600 K": 25, "900 K": 31}, "doping_at_that_power_factor_per_cm3": {"300 K": 3e+20, "600 K": 5e+20, "900 K": 6e+20}, "seebeck_coefficient_at_that_power_factor_microvolt_per_K": {"300 K": -165, "600 K": -180, "900 K": -185}, "gap_of_these_bands_eV": 1.17}, "structure": {"cell": {"a": 6.043, "c": 7.466}, "sites": [["Mg", "1a", 0, 0, 0], ["Mg", "2d", "1/3", "2/3", 0.0744], ["Ta", "6i", 0.1532, 0.8468, 0.6519], ["O", "2d", "1/3", "2/3", 0.8091], ["O", "3f", 0.5, 0, 0.5], ["O", "6i", 0.1563, 0.8437, 0.1725]], "relaxed_in": "r²SCAN", "starting_structure": "a guess, made by putting other elements into another crystal's structure, and relaxing or resizing it with learned potentials"}, "ground_state": {"method": "r²SCAN", "program": "dft", "energy_above_hull_meV_per_atom": 6, "magnetic_order": "none"}, "notes_on_the_results": {"notes": ["The bands are r²SCAN's, corrected by a fit to HSE06's own levels at 36 k-points. Near the edges the fit misses a point that is left out of it by about 3 meV, on average.", "The bands have a gap of 1.17 eV, against a gap of 0.51 eV in r²SCAN with spin–orbit coupling.", "Within 0.3 eV of their bottom, the conduction bands have minima at L (3 valleys). Valleys with a barrier of under 15 meV between them count as one.", "The undoped crystal's own electrons and holes change the coefficient by 10 μV/K or more up to 10¹⁸ per cm³ at 900 K, and the second set's often at heavier doping and lower temperature too. Those values hang on the gap, and on giving electrons and holes the same relaxation time.", "The undoped values hang on the gap, and the coefficient above all on the assumption that electrons and holes have the same relaxation time. At 600 K the two sets disagree even in its sign, so the bands alone don't settle it. At 600 K they hold only for a perfect crystal, since a real one's defects can outnumber so few carriers. At 600 K the coefficient can be tens of μV/K off, since the sums count no state over 18 kT from the Fermi level. At 300 K the gap is too wide for the sums to give them.", "The remaining notes are on the crystal's structure and ground state.", "At its size, the gap in r²SCAN is typically 20 to 40% too narrow, by our tests, and can be under half the real one."]}, "run_times": {"this_property": ["r²SCAN+SOC single point with band energies, 6 runs (20 atoms, 100 k-points): from 12 s (bands at 6 k-points) to 30 s (bands at 54 k-points) on 16 vCPUs (AMD EPYC), summing to 2.1 min.", "Gaussian-process model of a hybrid's correction to the bands, 3 runs: 1 s each on 4 vCPUs (AMD EPYC), summing to 3 s.", "HSE06+SOC single point with band energies, 3 runs (20 atoms, 18 k-points, light settings): from 2.3 min (bands at 12 k-points) to 2.7 min (bands at 9 k-points) on 16 vCPUs (AMD EPYC), summing to 7.3 min.", "BoltzTraP2, band interpolation and Boltzmann transport (20 atoms, 5 bands, 127 irreducible k-points): 4 s on 4 vCPUs (AMD EPYC).", "BoltzTraP2, band interpolation and search for valleys (20 atoms, 5 bands, 127 irreducible k-points): 2 s on 4 vCPUs (AMD EPYC).", "Together these used 2.5 vCPU-hours."]}}